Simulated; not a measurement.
{"material": "amorphous Si₉₀Ta₁₀ oxide", "family": "silicate, aluminate and oxynitride glasses", "design": {"Al": 0, "Mg": 0, "Sr": 0, "La": 0, "Y": 0, "Sc": 0, "Ta": 10, "Ti": 0, "nitrogen": 0}, "nominal_atomic_percent": {"Si": 29.51, "Ta": 3.28, "O": 67.21}, "method": "One small cell of this glass, which a learned potential quenched from the melt. r²SCAN in the DFT code relaxed the atoms without spin, in a cell whose volume the potential had set, and HSE06 was run on the result. A gap lies between a cell's highest filled and lowest empty levels at Γ, so tail and defect states count. The formation energy is from the elements' crystals and O₂ and N₂ molecules, with no correction. The quench is many orders of magnitude faster than any real melt's, and the glass has no hydrogen or pores, so a deposited film may be denser or lighter. This composition may crystallise or unmix when it is really melted.", "check_against_measurements": "None of these values has been checked against measurements.", "atoms_in_the_cell": {"O": 54, "Si": 22, "Ta": 4}, "shows_crystalline_order": false, "formation_energy_ev_per_atom": -2.933, "r2scan_gap_ev": 3.995, "hse06_gap_ev": 5.178, "relaxation": {"converged": true, "steps": 10, "energy_change_ev": -0.158, "largest_force_left_ev_per_angstrom": 0.021}, "structure_from_the_learned_potential": {"cubic_cell_side_angstrom": 10.725, "positions_angstrom": {"O": [[8.484, 2.259, 10.376], [10.343, 6.149, 8.862], [3.478, 6.95, 5.194], [7.778, 7.725, 7.116], [6.488, 10.301, 3.128], [2.542, 1.622, 1.76], [1.445, 4.105, 8.66], [5.684, 6.19, 7.338], [6.145, 4.989, 3.876], [8.309, 0.079, 9.068], [8.195, 1.352, 2.193], [1.364, 5.407, 4.948], [8.03, 5.031, 6.898], [10.184, 5.275, 3.051], [6.476, 9.046, 9.557], [0.917, 2.482, 3.594], [9.438, 8.837, 5.516], [0.841, 10.646, 2.857], [3.77, 4.162, 4.636], [5.317, 1.271, 4.782], [6.957, 9.845, 5.631], [1.758, 2.675, 6.512], [6.223, 1.806, 8.923], [7.82, 9.915, 0.842], [0.303, 7.633, 3.646], [3.668, 2.444, 8.304], [4.933, 2.715, 2.545], [3.225, 8.404, 2.91], [3.761, 6.676, 0.964], [1.487, 5.751, 10.693], [7.294, 7.37, 4.632], [4.634, 9.095, 0.742], [7.711, 6.164, 9.198], [8.706, 3.795, 1.656], [4.246, 5.131, 9.56], [6.881, 3.11, 5.57], [1.934, 5.889, 2.535], [4.479, 2.13, 0.082], [9.54, 3.289, 5.637], [3.236, 4.819, 6.897], [1.847, 9.161, 5.023], [8.378, 2.464, 7.741], [9.036, 8.32, 9.855], [2.099, 6.622, 8.244], [4.384, 0.002, 9.32], [4.19, 8.128, 9.011], [9.126, 9.764, 3.12], [4.519, 9.457, 4.88], [3.14, 4.085, 1.193], [9.478, 6.06, 0.52], [7.812, 6.2, 2.363], [5.572, 7.384, 2.686], [10.68, 0.487, 5.385], [10.605, 1.892, 1.264]], "Si": [[8.143, 3.483, 6.494], [9.13, 6.691, 9.807], [1.137, 5.663, 9.123], [5.8, 10.443, 4.616], [6.67, 6.475, 3.44], [3.76, 2.636, 1.408], [9.019, 2.305, 1.174], [2.953, 5.399, 5.327], [9.058, 5.335, 1.889], [4.321, 7.917, 1.826], [0.732, 6.095, 3.562], [1.043, 1.415, 2.325], [7.871, 8.481, 5.683], [4.67, 1.607, 9.316], [3.243, 8.508, 4.539], [7.287, 6.274, 7.622], [7.947, 9.514, 10.01], [2.576, 3.469, 7.689], [7.913, 10.474, 2.357], [2.599, 5.581, 1.115], [7.834, 1.644, 9.027], [4.911, 9.286, 9.868]], "Ta": [[4.038, 6.346, 8.343], [0.338, 2.247, 5.346], [0.02, 9.439, 4.222], [5.395, 3.23, 4.302]]}}, "structure_relaxed_by_dft": {"cubic_cell_side_angstrom": 10.725, "positions_angstrom": {"O": [[8.414, 2.239, 10.43], [10.339, 6.17, 8.868], [3.534, 6.923, 5.203], [7.785, 7.731, 7.138], [6.479, 10.231, 3.121], [2.485, 1.659, 1.757], [1.446, 4.144, 8.679], [5.709, 6.145, 7.355], [6.137, 4.987, 3.817], [8.343, 0.092, 9.06], [8.14, 1.352, 2.258], [1.394, 5.418, 4.908], [8.092, 5.046, 6.883], [10.327, 5.161, 2.946], [6.481, 9.125, 9.547], [0.872, 2.432, 3.649], [9.439, 8.784, 5.486], [0.834, 10.635, 2.878], [3.78, 4.126, 4.644], [5.361, 1.276, 4.716], [6.987, 9.875, 5.639], [1.721, 2.648, 6.565], [6.199, 1.764, 8.943], [7.862, 9.941, 0.839], [0.265, 7.598, 3.56], [3.656, 2.464, 8.313], [4.881, 2.743, 2.529], [3.329, 8.395, 2.916], [3.807, 6.716, 0.904], [1.484, 5.832, 10.683], [7.183, 7.387, 4.695], [4.679, 9.132, 0.743], [7.717, 6.156, 9.192], [8.621, 3.796, 1.699], [4.125, 5.2, 9.505], [6.794, 3.169, 5.646], [2.045, 5.946, 2.527], [4.44, 2.118, 0.079], [9.466, 3.177, 5.625], [3.212, 4.812, 6.89], [1.854, 9.077, 4.986], [8.345, 2.5, 7.796], [9.027, 8.32, 9.869], [2.076, 6.672, 8.202], [4.321, 10.723, 9.315], [4.227, 8.116, 9.034], [9.129, 9.776, 3.145], [4.538, 9.454, 4.93], [3.113, 4.107, 1.135], [9.447, 6.038, 0.515], [7.984, 6.243, 2.532], [5.674, 7.356, 2.579], [10.714, 0.435, 5.408], [10.545, 1.903, 1.308]], "Si": [[8.111, 3.479, 6.516], [9.122, 6.694, 9.807], [1.145, 5.719, 9.105], [5.819, 10.432, 4.613], [6.705, 6.48, 3.45], [3.715, 2.656, 1.39], [8.954, 2.298, 1.225], [2.968, 5.387, 5.325], [9.101, 5.311, 1.902], [4.39, 7.925, 1.791], [0.79, 6.078, 3.502], [0.996, 1.41, 2.333], [7.857, 8.484, 5.703], [4.638, 1.592, 9.313], [3.287, 8.495, 4.535], [7.296, 6.263, 7.618], [7.966, 9.537, 10.005], [2.548, 3.477, 7.705], [7.906, 10.46, 2.365], [2.638, 5.629, 1.061], [7.812, 1.635, 9.059], [4.914, 9.306, 9.865]], "Ta": [[4.013, 6.407, 8.273], [0.314, 2.196, 5.39], [0.019, 9.393, 4.209], [5.414, 3.246, 4.271]]}}, "run_times": ["a learned potential's quench at 7 K/ps in LAMMPS, 4 melts to a run, 4 runs (399 to 400 atoms): 3,918 to 4,091 s each on 4 vCPUs (AMD EPYC).", "a learned potential's quench of 6 small cells in LAMMPS (79 atoms): 234 s on 4 vCPUs (AMD EPYC).", "r²SCAN relaxation, 6 runs (79 to 80 atoms): 27 to 50 s each on 16 vCPUs (AMD EPYC, Intel Xeon).", "r²SCAN single point, 6 runs (79 to 80 atoms): 5 to 23 s each on 16 vCPUs (AMD EPYC, Intel Xeon).", "HSE06 single point, 6 runs (79 to 80 atoms): 12 to 24 s each on 16 vCPUs (AMD EPYC)."]}